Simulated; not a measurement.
{"series": "Diffusion of Zn in place of Al, with one Al vacancy, along grain boundaries of Al3Sc (L12)", "what_changes": "the boundary", "about": "These values are gathered from the members' own records, and the series may have further members that aren't given here. A pair of members is compared in the methods that have both. The methods disagree on it if two put it in opposite orders, each by more than any stated margin, and it's otherwise too close to tell if one is within that margin. Signs are counted likewise. A percentage is null where the mean size is within the margin. Agreement between methods doesn't show that they're right.", "quantities": [{"quantity": "migration barrier in the easiest direction, in eV", "methods_and_checks": ["r²SCAN forms and saddles in the DFT code, from a learned potential's search, with the other methods as single points on those structures, scaled to their own lattices. They're at 0 K, with one defect in a small periodic cell. Each migration barrier counts from the lowest state in its own cell, so a boundary that binds the mover can have a higher one than the crystal and still carry more. A migration barrier leaves out the cost of forming the defect. Antisites weren't sought beside a guest, while one of the host's own defects stands for any small group that was found with that atom less or more. Too few measurements could be compared to pass or fail our migration barriers in conducting compounds. The mean error of r²SCAN was 1.56 eV for 3 loosely measured activation energies of guests in films of TiN (205% of their size, with all of ours too high). Such measurements disagree widely, and a film may have open gaps between its grains."], "members": [{"member": "Σ5 (210)[001] symmetric tilt boundary", "r²SCAN": 0.87, "PBEsol": 0.68, "RPBE": 0.67}, {"member": "Σ3 (112)[1-10] symmetric tilt boundary", "r²SCAN": 1.17, "PBEsol": 0.97, "RPBE": 0.85}, {"member": "Σ5 (310)[001] symmetric tilt boundary", "r²SCAN": 1.16, "PBEsol": 1.01, "RPBE": 0.95}], "agreement": {"margin": 0.05, "all methods": {"on_each_member's_sign": {"agree": 3, "disagree": 0}, "on_each_pair's_order": {"agree": 2, "disagree": 0, "too_close_to_tell": 1}}, "PBEsol against r²SCAN": {"on_each_member's_sign": {"agree": 3, "disagree": 0}, "on_each_pair's_order": {"agree": 2, "disagree": 0, "too_close_to_tell": 1}, "mean_difference": -0.18, "mean_absolute_difference_as_percent_of_the_mean_size": 16.9, "mean_absolute_difference_in_changes_between_members_as_percent_of_their_mean_size": 16.7}, "RPBE against r²SCAN": {"on_each_member's_sign": {"agree": 3, "disagree": 0}, "on_each_pair's_order": {"agree": 2, "disagree": 0, "too_close_to_tell": 1}, "mean_difference": -0.243, "mean_absolute_difference_as_percent_of_the_mean_size": 22.8, "mean_absolute_difference_in_changes_between_members_as_percent_of_their_mean_size": 40.0}}}, {"quantity": "segregation energy of the lowest state, in eV (negative where it's bound)", "methods_and_checks": ["r²SCAN forms and saddles in the DFT code, from a learned potential's search, with the other methods as single points on those structures, scaled to their own lattices. They're at 0 K, with one defect in a small periodic cell. Each migration barrier counts from the lowest state in its own cell, so a boundary that binds the mover can have a higher one than the crystal and still carry more. A migration barrier leaves out the cost of forming the defect. Antisites weren't sought beside a guest, while one of the host's own defects stands for any small group that was found with that atom less or more. Too few measurements could be compared to pass or fail our migration barriers in conducting compounds. The mean error of r²SCAN was 1.56 eV for 3 loosely measured activation energies of guests in films of TiN (205% of their size, with all of ours too high). Such measurements disagree widely, and a film may have open gaps between its grains. "], "members": [{"member": "Σ5 (210)[001] symmetric tilt boundary", "r²SCAN": -1.18, "PBEsol": -1.21, "RPBE": -0.99}, {"member": "Σ3 (112)[1-10] symmetric tilt boundary", "r²SCAN": -0.44, "PBEsol": -0.25, "RPBE": -0.22}, {"member": "Σ5 (310)[001] symmetric tilt boundary", "r²SCAN": -1.38, "PBEsol": -1.32, "RPBE": -1.12}], "agreement": {"margin": 0.05, "all methods": {"on_each_member's_sign": {"agree": 3, "disagree": 0}, "on_each_pair's_order": {"agree": 3, "disagree": 0}}, "PBEsol against r²SCAN": {"on_each_member's_sign": {"agree": 3, "disagree": 0}, "on_each_pair's_order": {"agree": 3, "disagree": 0}, "mean_difference": 0.0733, "mean_absolute_difference_as_percent_of_the_mean_size": 9.3, "mean_absolute_difference_in_changes_between_members_as_percent_of_their_mean_size": 23.4}, "RPBE against r²SCAN": {"on_each_member's_sign": {"agree": 3, "disagree": 0}, "on_each_pair's_order": {"agree": 3, "disagree": 0}, "mean_difference": 0.223, "mean_absolute_difference_as_percent_of_the_mean_size": 22.3, "mean_absolute_difference_in_changes_between_members_as_percent_of_their_mean_size": 7.4}}}, {"quantity": "migration barrier in the easiest direction less the perfect crystal's, in eV", "methods_and_checks": ["r²SCAN forms and saddles in the DFT code, from a learned potential's search, with the other methods as single points on those structures, scaled to their own lattices. They're at 0 K, with one defect in a small periodic cell. Each migration barrier counts from the lowest state in its own cell, so a boundary that binds the mover can have a higher one than the crystal and still carry more. A migration barrier leaves out the cost of forming the defect. Antisites weren't sought beside a guest, while one of the host's own defects stands for any small group that was found with that atom less or more. Too few measurements could be compared to pass or fail our migration barriers in conducting compounds. The mean error of r²SCAN was 1.56 eV for 3 loosely measured activation energies of guests in films of TiN (205% of their size, with all of ours too high). Such measurements disagree widely, and a film may have open gaps between its grains."], "members": [{"member": "Σ5 (210)[001] symmetric tilt boundary", "r²SCAN": -0.21, "PBEsol": -0.35, "RPBE": -0.27}, {"member": "Σ3 (112)[1-10] symmetric tilt boundary", "r²SCAN": 0.09, "PBEsol": -0.06, "RPBE": -0.08}, {"member": "Σ5 (310)[001] symmetric tilt boundary", "r²SCAN": 0.09, "PBEsol": -0.02, "RPBE": 0.02}], "agreement": {"margin": 0.05, "all methods": {"on_each_member's_sign": {"agree": 1, "disagree": 1, "too_close_to_tell": 1}, "on_each_pair's_order": {"agree": 2, "disagree": 0, "too_close_to_tell": 1}}, "PBEsol against r²SCAN": {"on_each_member's_sign": {"agree": 1, "disagree": 1, "too_close_to_tell": 1}, "on_each_pair's_order": {"agree": 2, "disagree": 0, "too_close_to_tell": 1}, "mean_difference": -0.133, "mean_absolute_difference_as_percent_of_the_mean_size": 102.6, "mean_absolute_difference_in_changes_between_members_as_percent_of_their_mean_size": 13.3}, "RPBE against r²SCAN": {"on_each_member's_sign": {"agree": 1, "disagree": 1, "too_close_to_tell": 1}, "on_each_pair's_order": {"agree": 2, "disagree": 0, "too_close_to_tell": 1}, "mean_difference": -0.1, "mean_absolute_difference_as_percent_of_the_mean_size": 76.9, "mean_absolute_difference_in_changes_between_members_as_percent_of_their_mean_size": 36.7}}}, {"quantity": "activation energy of that mover's dilute flux in the easiest direction less the perfect crystal's, in eV (with the segregation energy counted)", "methods_and_checks": ["r²SCAN forms and saddles in the DFT code, from a learned potential's search, with the other methods as single points on those structures, scaled to their own lattices. They're at 0 K, with one defect in a small periodic cell. Each migration barrier counts from the lowest state in its own cell, so a boundary that binds the mover can have a higher one than the crystal and still carry more. A migration barrier leaves out the cost of forming the defect. Antisites weren't sought beside a guest, while one of the host's own defects stands for any small group that was found with that atom less or more. Too few measurements could be compared to pass or fail our migration barriers in conducting compounds. The mean error of r²SCAN was 1.56 eV for 3 loosely measured activation energies of guests in films of TiN (205% of their size, with all of ours too high). Such measurements disagree widely, and a film may have open gaps between its grains. "], "members": [{"member": "Σ5 (210)[001] symmetric tilt boundary", "r²SCAN": -1.39, "PBEsol": -1.56, "RPBE": -1.26}, {"member": "Σ3 (112)[1-10] symmetric tilt boundary", "r²SCAN": -0.35, "PBEsol": -0.31, "RPBE": -0.31}, {"member": "Σ5 (310)[001] symmetric tilt boundary", "r²SCAN": -1.29, "PBEsol": -1.34, "RPBE": -1.11}], "agreement": {"margin": 0.05, "all methods": {"on_each_member's_sign": {"agree": 3, "disagree": 0}, "on_each_pair's_order": {"agree": 3, "disagree": 0}}, "PBEsol against r²SCAN": {"on_each_member's_sign": {"agree": 3, "disagree": 0}, "on_each_pair's_order": {"agree": 3, "disagree": 0}, "mean_difference": -0.06, "mean_absolute_difference_as_percent_of_the_mean_size": 8.6, "mean_absolute_difference_in_changes_between_members_as_percent_of_their_mean_size": 20.2}, "RPBE against r²SCAN": {"on_each_member's_sign": {"agree": 3, "disagree": 0}, "on_each_pair's_order": {"agree": 3, "disagree": 0}, "mean_difference": 0.117, "mean_absolute_difference_as_percent_of_the_mean_size": 11.6, "mean_absolute_difference_in_changes_between_members_as_percent_of_their_mean_size": 13.5}}}]}